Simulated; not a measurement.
{"series": "Local modes of v_S–H_i in bulk 2H-MoS₂, by charge", "what_changes": "the charge", "about": "These values are gathered from the members' own records, and the series may have further members that aren't given here. A pair of members is compared in the methods that have both. The methods disagree on it if two put it in opposite orders, each by more than any stated margin, and it's otherwise too close to tell if one is within that margin. Signs are counted likewise. A percentage is null where the mean size is within the margin. Agreement between methods doesn't show that they're right.", "quantities": [{"quantity": "the harmonic wavenumber of the highest local vibrational mode of the defect's light atoms and their neighbours, in cm⁻¹", "methods_and_checks": ["Plane-wave PAW DFT in VASP, by finite displacements, in cells of 64 to 224 sites. Each method relaxes the defect itself, on one fixed lattice. A mode counts as local only outside the host's phonon bands, so a defect with none may still vibrate faster than one whose mode lies in a gap between them. Another method's value is for the mode that is highest in r²SCAN, though it may not be that method's own highest. It's r²SCAN's value times their ratio, which may be from a smaller cell or fewer k-points. A small v is a vacancy. For modes of H, r²SCAN passed a check against 43 measured lines, mostly stretches, in Si, Ge, III–V and II–VI compounds and oxides. Taking the anharmonic fundamental where one is given, it was 3.3% off on average and 12% at worst, and its changes between defects in one host were 15% off, with the right sign in all 61 that were over 3%. Ten of those stretches have only a harmonic value, which was 5% too high on average. With the same anharmonic shifts, HSE06 was about 4% off (mostly too high), PBEsol 6% (mostly too low) and RPBE 3%."], "members": [{"member": "-1", "note": "In r²SCAN it lies 135% above the host's phonon bands. The light atom with the largest share is H (99%), which is nearest to Mo at 2.04 Å and Mo at 2.04 Å.", "r²SCAN": 1119.0, "HSE06": 1125.0, "PBEsol": 1082.0, "RPBE": 1090.0}, {"member": "+1", "note": "In r²SCAN it lies 122% above the host's phonon bands. The light atom with the largest share is H (99%), which is nearest to Mo at 2.04 Å and Mo at 2.05 Å.", "r²SCAN": 1056.0, "HSE06": 1075.0, "PBEsol": 1019.0, "RPBE": 1036.0}], "agreement": {"margin": 10.0, "all methods": {"on_each_member's_sign": {"agree": 2, "disagree": 0}, "on_each_pair's_order": {"agree": 1, "disagree": 0}}, "HSE06 against r²SCAN": {"on_each_member's_sign": {"agree": 2, "disagree": 0}, "on_each_pair's_order": {"agree": 1, "disagree": 0}, "mean_difference": 12.5, "mean_absolute_difference_as_percent_of_the_mean_size": 1.1, "mean_absolute_difference_in_changes_between_members_as_percent_of_their_mean_size": 20.6}, "PBEsol against r²SCAN": {"on_each_member's_sign": {"agree": 2, "disagree": 0}, "on_each_pair's_order": {"agree": 1, "disagree": 0}, "mean_difference": -37.0, "mean_absolute_difference_as_percent_of_the_mean_size": 3.4, "mean_absolute_difference_in_changes_between_members_as_percent_of_their_mean_size": 0.0}, "RPBE against r²SCAN": {"on_each_member's_sign": {"agree": 2, "disagree": 0}, "on_each_pair's_order": {"agree": 1, "disagree": 0}, "mean_difference": -24.5, "mean_absolute_difference_as_percent_of_the_mean_size": 2.3, "mean_absolute_difference_in_changes_between_members_as_percent_of_their_mean_size": 14.3}}}]}